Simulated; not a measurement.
{"formula": "K3MoO4F", "space_group": "Pnma", "property": "orbital make-up of the electronic states", "method": {"name": "r²SCAN, with Löwdin's projections of the states", "program": "our DFT code", "known_error": "In our tests on 61 crystals, our DFT code and VASP agreed within 0.05 eV on a centre and 1 point on a share nine times in ten, but another choice of orbitals often changes a share by 10 to 60% of itself, and typically moves a centre by 0.1 eV, or by 0.3 for an early metal's d and 0.7 for a metal's p."}, "notes": ["Our DFT code projects the states on free atoms' orbitals, made orthogonal by Löwdin's method, and our own script averages over energy, so counts and shares are approximate.", "A shell's centre is the mean energy of the middle 80% of its filled states, over all its element's atoms, and its marks are the means around their 10% and 90% points. Its count includes its share of the bonds, so a formally empty shell has one too.", "What a shell has below the lowest energy that is counted, as in the 2s bands of N, O and F, is left out, so its count can be short.", "Energies are from the valence-band top, and states are counted down to −12 eV, or −17 for K 3p. A shell may have gaps between its marks, so its centre is a mean and needn't be a level. Weight in a distant band can pull a mark far out, and the centre too.", "The shares of the highest filled and the lowest empty state are means over any states that are degenerate with them. Those within 0.3 eV can differ, since a flatter band nearby can outweigh that state.", "The rest of the states lies in shells that aren't named, such as most elements' outer s, or in no orbital, as between the atoms. Most metals' empty p shells aren't projected on, so their neighbours' counts and shares take in part of that weight.", "The remaining notes are on the crystal's structure and ground state.", "In a wide-gap oxide of Ti, V, Nb, Ta, Mo or W, the gap in r²SCAN is typically 0 to 15% below the measured edge of absorption, by our tests."], "structure": {"cell": {"a": 6.08, "b": 8.205, "c": 14.184}, "sites": [["K", "4c", 0.2351, 0.25, 0.1], ["K", "8d", 0.2361, 0.5252, 0.8249], ["Mo", "4c", 0.1994, 0.25, 0.5837], ["O", "4c", 0.2957, 0.25, 0.4659], ["O", "4c", 0.4077, 0.25, 0.9173], ["O", "8d", 0.2071, 0.5733, 0.1431], ["F", "4c", 0.0032, 0.25, 0.2583]], "relaxed_in": "r²SCAN", "starting_structure": "a guess, made by putting other elements into another crystal's structure, and relaxing or resizing it with learned potentials"}, "values": {"filled_shells": {"K 3p": {"electrons_per_atom": 6.0, "centre_eV": -10.44, "lower_mark_eV": -10.6, "upper_mark_eV": -10.3}, "Mo 4d": {"electrons_per_atom": 3.5, "centre_eV": -2.92, "lower_mark_eV": -3.1, "upper_mark_eV": -2.8}, "O 2p": {"electrons_per_atom": 4.9, "centre_eV": -1.22, "lower_mark_eV": -3.0, "upper_mark_eV": -0.1}, "F 2p": {"electrons_per_atom": 5.9, "centre_eV": -0.59, "lower_mark_eV": -0.9, "upper_mark_eV": -0.2}}, "shares_within_0.3_eV_of_the_valence_band_top_percent": {"O 2p": 86, "F 2p": 12, "the rest": 2}, "shares_within_0.3_eV_of_the_conduction_band_bottom_percent": {"Mo 4d": 54, "O 2p": 37, "the rest": 9}, "shares_of_the_highest_filled_state_percent": {"F 2p": 77, "O 2p": 21, "the rest": 1}, "shares_of_the_lowest_empty_state_percent": {"Mo 4d": 52, "O 2p": 33, "the rest": 14}}, "ground_state": {"method": "r²SCAN", "program": "our DFT code", "energy_above_hull_meV_per_atom": 0, "magnetic_order": "none"}, "notes_on_the_results": {"notes": ["The highest energy at which K 3p holds most of the states is −10.25 eV, and the next band begins 7.05 eV above that."]}, "run_times": {"this_property": ["Our DFT code, r²SCAN single point with density of states (36 atoms, 36 k-points, 252-point k-mesh for the density of states): 67 s on 16 vCPUs (Intel Xeon)."]}}